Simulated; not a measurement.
{"series": "Selective deposition: HfCl₄ [hafnium tetrachloride] on a layer of each inhibitor on bare Cu(100)", "what_changes": "the inhibitor", "about": "These values are gathered from the members' own records, and the series may have further members that aren't given here. A pair of members is compared in the methods that have both. The methods disagree on it if two put it in opposite orders, each by more than any stated margin, and it's otherwise too close to tell if one is within that margin. Signs are counted likewise. A percentage is null where the mean size is within the margin. Agreement between methods doesn't show that they're right.", "quantities": [{"quantity": "the whole precursor's adsorption energy on the full layer, in eV", "methods_and_checks": ["Plane-wave PAW DFT on slabs in the DFT code. Learned potentials proposed the structures, r²SCAN+rVV10 converged them, and any other method is a single point on those. Energies have no zero-point terms. Each member has the fastest of its searched reactions, by transition-state theory at 250 °C and 10 Pa, so the sort can change along the series. A product can fall back until its by-product leaves, or until a further step uses it up, which is assumed to take a second. An H atom that splits off an arriving molecule on a metal is assumed not to return. The layer is one packing in a small periodic cell, on an ideal slab, and a missing molecule repeats in every cell. A real layer has a range of gaps, and boundaries and dirt, and can spread aside to make room. A co-reactant can also change it, as by hydrolysing a silane's remaining ligands. So these numbers don't say whether a real film grows. No barrier in a layer has been checked against a measurement. Forty cases on layers were searched again, from another seed and with twice the effort. In r²SCAN+rVV10, 76 bound states moved by 0.06 eV on average (5% of the binding), and three were lower by 0.2 to 0.9 eV. 126 reactions' tops moved by 0.15 eV (13% of their mean distance from the gas's level): 12 were lower by 0.2 to 1.3 eV, and 14 higher by 0.2 to 1.0. So the fastest rate at 250 °C moved over a hundredfold on 17 of 75 faces. Both searches share their potentials and their rules for sites, and can miss the same path. These are calculated steps on ideal slabs, and no forecast of whether or where a film grows, even where the methods agree. A rule that we built on such steps called 22 of 50 published cases of selective deposition rightly (44%), where always saying “no selectivity” gets 25."], "members": [{"member": "BuSH [butanethiol]", "r²SCAN+rVV10": -0.34, "rev-vdW-DF2": -0.29, "optB88-vdW": -0.45}, {"member": "SiMe₃(NMe₂) [(dimethylamino)trimethylsilane]", "note": "It binds more strongly beyond a barrier to its entry.", "r²SCAN+rVV10": -1.05, "rev-vdW-DF2": -0.74, "optB88-vdW": -0.99}, {"member": "aniline", "r²SCAN+rVV10": -0.64, "rev-vdW-DF2": -0.52, "optB88-vdW": -0.74}], "agreement": {"margin": 0.1, "all methods": {"on_each_member's_sign": {"agree": 3, "disagree": 0}, "on_each_pair's_order": {"agree": 3, "disagree": 0}}, "rev-vdW-DF2 against r²SCAN+rVV10": {"on_each_member's_sign": {"agree": 3, "disagree": 0}, "on_each_pair's_order": {"agree": 3, "disagree": 0}, "mean_difference": 0.16, "mean_absolute_difference_as_percent_of_the_mean_size": 23.6, "mean_absolute_difference_in_changes_between_members_as_percent_of_their_mean_size": 36.6}, "optB88-vdW against r²SCAN+rVV10": {"on_each_member's_sign": {"agree": 3, "disagree": 0}, "on_each_pair's_order": {"agree": 3, "disagree": 0}, "mean_difference": -0.05, "mean_absolute_difference_as_percent_of_the_mean_size": 13.3, "mean_absolute_difference_in_changes_between_members_as_percent_of_their_mean_size": 23.9}}}, {"quantity": "the energy of the fastest reaction's top on the full layer, from the reactants, in eV"}, {"quantity": "the whole precursor's adsorption energy on the layer with one molecule missing, in eV", "methods_and_checks": ["Plane-wave PAW DFT on slabs in the DFT code. Learned potentials proposed the structures, r²SCAN+rVV10 converged them, and any other method is a single point on those. Energies have no zero-point terms. Each member has the fastest of its searched reactions, by transition-state theory at 250 °C and 10 Pa, so the sort can change along the series. A product can fall back until its by-product leaves, or until a further step uses it up, which is assumed to take a second. An H atom that splits off an arriving molecule on a metal is assumed not to return. The layer is one packing in a small periodic cell, on an ideal slab, and a missing molecule repeats in every cell. A real layer has a range of gaps, and boundaries and dirt, and can spread aside to make room. A co-reactant can also change it, as by hydrolysing a silane's remaining ligands. So these numbers don't say whether a real film grows. No barrier in a layer has been checked against a measurement. Forty cases on layers were searched again, from another seed and with twice the effort. In r²SCAN+rVV10, 76 bound states moved by 0.06 eV on average (5% of the binding), and three were lower by 0.2 to 0.9 eV. 126 reactions' tops moved by 0.15 eV (13% of their mean distance from the gas's level): 12 were lower by 0.2 to 1.3 eV, and 14 higher by 0.2 to 1.0. So the fastest rate at 250 °C moved over a hundredfold on 17 of 75 faces. Both searches share their potentials and their rules for sites, and can miss the same path. These are calculated steps on ideal slabs, and no forecast of whether or where a film grows, even where the methods agree. A rule that we built on such steps called 22 of 50 published cases of selective deposition rightly (44%), where always saying “no selectivity” gets 25."], "members": [{"member": "BuSH [butanethiol]", "r²SCAN+rVV10": -0.44, "rev-vdW-DF2": -0.39, "optB88-vdW": -0.59}, {"member": "SiMe₃(NMe₂) [(dimethylamino)trimethylsilane]", "r²SCAN+rVV10": -1.88, "rev-vdW-DF2": -1.32, "optB88-vdW": -1.48}, {"member": "aniline", "r²SCAN+rVV10": -1.8, "rev-vdW-DF2": -1.52, "optB88-vdW": -1.83}], "agreement": {"margin": 0.1, "all methods": {"on_each_member's_sign": {"agree": 3, "disagree": 0}, "on_each_pair's_order": {"agree": 2, "disagree": 0, "too_close_to_tell": 1}}, "rev-vdW-DF2 against r²SCAN+rVV10": {"on_each_member's_sign": {"agree": 3, "disagree": 0}, "on_each_pair's_order": {"agree": 2, "disagree": 0, "too_close_to_tell": 1}, "mean_difference": 0.297, "mean_absolute_difference_as_percent_of_the_mean_size": 21.6, "mean_absolute_difference_in_changes_between_members_as_percent_of_their_mean_size": 35.4}, "optB88-vdW against r²SCAN+rVV10": {"on_each_member's_sign": {"agree": 3, "disagree": 0}, "on_each_pair's_order": {"agree": 2, "disagree": 0, "too_close_to_tell": 1}, "mean_difference": 0.0733, "mean_absolute_difference_as_percent_of_the_mean_size": 14.1, "mean_absolute_difference_in_changes_between_members_as_percent_of_their_mean_size": 38.2}}}, {"quantity": "the energy of the fastest reaction's top on the layer with one molecule missing, from the reactants, in eV"}]}